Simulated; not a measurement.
{"series": "Pairs of Hf on a site of Al with a defect on a site of Al in α-Al2O3, at the charge -1", "what_changes": "the partner", "about": "These values are gathered from the members' own records, and the series may have further members that aren't given here. A pair of members is compared in the methods that have both. The methods disagree on it if two put it in opposite orders, each by more than any stated margin, and it's otherwise too close to tell if one is within that margin. Signs are counted likewise. A percentage is null where the mean size is within the margin. Agreement between methods doesn't show that they're right.", "quantities": [{"quantity": "the relaxation volume with the Fermi level tied to the valence band's edge, in Å³", "methods_and_checks": ["Plane-wave PAW DFT, from supercells' stresses, with each method on its own lattice. Against measurements, and as a share of their mean size, HSE06 missed the volumes of 12 dopants in Si, Ge, GaAs and diamond by 20% on average, the pressure shifts of 16 levels in Si, Ge, GaAs and InP by 19%, and the traceless dipoles of 6 defects in Si and diamond by 26%, with every clear sign right. Most of those levels' shifts are largely the band's own. No other host was checked, and so no oxide or nitride."], "members": [{"member": "Ca on a site of Al", "HSE06": 24.4, "DD-r²SCAN": 24.3, "r²SCAN": 24.3}, {"member": "Ga on a site of Al", "HSE06": 21.8, "DD-r²SCAN": 21.3, "r²SCAN": 21.5}, {"member": "Ge on a site of Al", "HSE06": 23.4, "DD-r²SCAN": 23.0, "r²SCAN": 23.3}, {"member": "Hf on a site of Al", "HSE06": 25.4, "DD-r²SCAN": 25.4, "r²SCAN": 25.3}, {"member": "La on a site of Al", "HSE06": 33.5, "DD-r²SCAN": 33.4, "r²SCAN": 33.6}, {"member": "Mg on a site of Al", "HSE06": 16.2, "DD-r²SCAN": 16.1, "r²SCAN": 16.0, "HSEsol": 15.6}, {"member": "Y on a site of Al", "HSE06": 28.8, "DD-r²SCAN": 28.4, "r²SCAN": 28.7}, {"member": "Zn on a site of Al", "HSE06": 17.5, "DD-r²SCAN": 17.3, "r²SCAN": 17.2}, {"member": "Zr on a site of Al", "HSE06": 25.9, "DD-r²SCAN": 26.0, "r²SCAN": 26.1}, {"member": "a vacancy of Al", "HSE06": 13.2, "DD-r²SCAN": 13.0, "r²SCAN": 12.4}], "agreement": {"margin": 0.7, "all methods": {"on_each_member's_sign": {"agree": 10, "disagree": 0}, "on_each_pair's_order": {"agree": 44, "disagree": 0, "too_close_to_tell": 1}}, "DD-r²SCAN against HSE06": {"on_each_member's_sign": {"agree": 10, "disagree": 0}, "on_each_pair's_order": {"agree": 44, "disagree": 0, "too_close_to_tell": 1}, "mean_difference": -0.19, "mean_absolute_difference_as_percent_of_the_mean_size": 0.9, "mean_absolute_difference_in_changes_between_members_as_percent_of_their_mean_size": 3.1}, "r²SCAN against HSE06": {"on_each_member's_sign": {"agree": 10, "disagree": 0}, "on_each_pair's_order": {"agree": 44, "disagree": 0, "too_close_to_tell": 1}, "mean_difference": -0.17, "mean_absolute_difference_as_percent_of_the_mean_size": 1.0, "mean_absolute_difference_in_changes_between_members_as_percent_of_their_mean_size": 4.0}}}]}